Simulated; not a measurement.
{"series": "Wet etching of In(OH)₂(H₂O)–PH₂ by HF", "what_changes": "the number of explicit waters", "about": "These values are gathered from the members' own records, and the series may have further members that aren't given here. A pair of members is compared in the methods that have both. The methods disagree on it if two put it in opposite orders, each by more than any stated margin, and it's otherwise too close to tell if one is within that margin. Signs are counted likewise. A percentage is null where the mean size is within the margin. Agreement between methods doesn't show that they're right.", "quantities": [{"quantity": "the free-energy barrier at 25 °C, in kJ/mol, as the largest rise from the separate reactants, their complex or an intermediate", "methods_and_checks": ["Each cluster is a free molecule, whose name gives the bond that breaks after a dash, or as atoms 1 and 2 of its SMILES, and one step's rate isn't a film's etch rate. The functionals' values are def2-TZVPD single points by PySCF 2.15.1, in SMD water unless another continuum is named, on B3LYP-D4's structures, which a learned potential proposed, and with B3LYP-D4's vibrations. Any CCSD(T) is Psi4 1.11's DLPNO, with MP2's correction to the basis limit and ωB97M-V's solvation. The separate reactants are the cluster alone, and the etchant with its waters, each at 1 mol/L but for water, which is pure. Every method's barrier is along the path whose top is the lowest found by ωB97M-V, though it may start from a minimum beside that path, and every method's highest free energy is on that same path, which needn't be the lowest by the other methods. These calculations missed their check against measurements. ωB97M-V's barriers are 13 kJ/mol (17%) off on average for molecules in water, and order 49 of 53 clearly different pairs rightly, but its differences are about as far off as the measured ones are large. Against films' etch rates it's 27 kJ/mol (30%) off for Si, Ge and their compounds, and 44 (54%) too low for metals' oxides. It orders only 24 of 35 clear pairs of films rightly, and wrongly makes nitride faster than silica in dilute HF, and Ge slower than Si in H₂O₂.", "A metal starts with at most four neighbours here, fewer than it has in many solids, and so may react far more easily than its film. Its levels include its uptake of water, which is taken to be fast, so they aren't like for like with a nonmetal's. It can take up only the case's own few waters, which it shares with any second metal, so it may still have too few."], "members": [{"member": "no further water molecules", "note": "Binding first.", "ωB97M-V": 110.3, "PBE0-D3(BJ)": 91.9, "r²SCAN-D4": 95.0, "LC-ωPBE-D3(BJ)": 91.2, "CCSD(T)": 111.9, "ωB97M-V in C-PCM": 121.6}, {"member": "1 further water molecule", "note": "Binding first.", "ωB97M-V": 95.7, "r²SCAN-D4": 86.2, "LC-ωPBE-D3(BJ)": 78.3, "CCSD(T)": 97.4, "ωB97M-V in C-PCM": 100.5}, {"member": "2 further water molecules", "note": "Binding first.", "ωB97M-V": 95.8, "r²SCAN-D4": 84.7, "LC-ωPBE-D3(BJ)": 80.0, "CCSD(T)": 99.1, "ωB97M-V in C-PCM": 98.2}, {"member": "3 further water molecules", "note": "Binding first.", "ωB97M-V": 82.2, "PBE0-D3(BJ)": 80.1, "r²SCAN-D4": 72.8, "LC-ωPBE-D3(BJ)": 65.4, "CCSD(T)": 85.3, "ωB97M-V in C-PCM": 92.6}, {"member": "4 further water molecules", "note": "Binding first.", "ωB97M-V": 83.2, "PBE0-D3(BJ)": 75.5, "r²SCAN-D4": 71.1, "LC-ωPBE-D3(BJ)": 65.6, "ωB97M-V in C-PCM": 94.8}, {"member": "6 further water molecules", "note": "Binding first.", "ωB97M-V": 90.4, "PBE0-D3(BJ)": 88.0, "r²SCAN-D4": 77.3, "LC-ωPBE-D3(BJ)": 75.1, "ωB97M-V in C-PCM": 100.7}]}, {"quantity": "the path's highest free energy above the separate reactants at 25 °C, in kJ/mol", "methods_and_checks": ["Each cluster is a free molecule, whose name gives the bond that breaks after a dash, or as atoms 1 and 2 of its SMILES, and one step's rate isn't a film's etch rate. The functionals' values are def2-TZVPD single points by PySCF 2.15.1, in SMD water unless another continuum is named, on B3LYP-D4's structures, which a learned potential proposed, and with B3LYP-D4's vibrations. Any CCSD(T) is Psi4 1.11's DLPNO, with MP2's correction to the basis limit and ωB97M-V's solvation. The separate reactants are the cluster alone, and the etchant with its waters, each at 1 mol/L but for water, which is pure. Every method's barrier is along the path whose top is the lowest found by ωB97M-V, though it may start from a minimum beside that path, and every method's highest free energy is on that same path, which needn't be the lowest by the other methods. These calculations missed their check against measurements. ωB97M-V's barriers are 13 kJ/mol (17%) off on average for molecules in water, and order 49 of 53 clearly different pairs rightly, but its differences are about as far off as the measured ones are large. Against films' etch rates it's 27 kJ/mol (30%) off for Si, Ge and their compounds, and 44 (54%) too low for metals' oxides. It orders only 24 of 35 clear pairs of films rightly, and wrongly makes nitride faster than silica in dilute HF, and Ge slower than Si in H₂O₂.", "A metal starts with at most four neighbours here, fewer than it has in many solids, and so may react far more easily than its film. Its levels include its uptake of water, which is taken to be fast, so they aren't like for like with a nonmetal's. It can take up only the case's own few waters, which it shares with any second metal, so it may still have too few."], "members": [{"member": "no further water molecules", "ωB97M-V": 60.7, "PBE0-D3(BJ)": 47.3, "r²SCAN-D4": 41.4, "LC-ωPBE-D3(BJ)": 42.7, "CCSD(T)": 69.0, "ωB97M-V in C-PCM": 65.8}, {"member": "1 further water molecule", "ωB97M-V": 66.2, "r²SCAN-D4": 49.5, "LC-ωPBE-D3(BJ)": 52.5, "CCSD(T)": 74.0, "ωB97M-V in C-PCM": 65.3}, {"member": "2 further water molecules", "ωB97M-V": 64.8, "r²SCAN-D4": 45.4, "LC-ωPBE-D3(BJ)": 51.5, "CCSD(T)": 74.1, "ωB97M-V in C-PCM": 60.4}, {"member": "3 further water molecules", "ωB97M-V": 49.9, "PBE0-D3(BJ)": 44.6, "r²SCAN-D4": 34.6, "LC-ωPBE-D3(BJ)": 35.5, "CCSD(T)": 57.5, "ωB97M-V in C-PCM": 50.5}, {"member": "4 further water molecules", "ωB97M-V": 44.4, "PBE0-D3(BJ)": 40.3, "r²SCAN-D4": 25.8, "LC-ωPBE-D3(BJ)": 31.4, "ωB97M-V in C-PCM": 41.7}, {"member": "6 further water molecules", "ωB97M-V": 38.4, "PBE0-D3(BJ)": 39.5, "r²SCAN-D4": 20.4, "LC-ωPBE-D3(BJ)": 26.9, "ωB97M-V in C-PCM": 33.6}]}]}